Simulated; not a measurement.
{"formula": "BaZnIn2Sn", "space_group": "I4mm", "property": "plasma frequency and Fermi velocity", "method": {"name": "r²SCAN", "program": "The DFT code and BoltzTraP2 26.3.1", "known_error": "In our tests on 28 metals, its plasma frequencies missed the measured ones by 13% in the median and were mostly too high, most of all in the magnets Fe and FeSn, at 1.7 and 2.6 times the measured."}, "notes": ["BoltzTraP2 interpolated the bands from 2326 irreducible k-points. The sums over the Fermi surface are at 300 K, without spin–orbit coupling. The plasma frequency is Drude's, unscreened. All electrons are taken to have one mean free path λ, which isn't calculated. Correlations that make electrons heavier are left out."], "values": {"plasma_frequency_eV": 3.36, "rms_fermi_velocity_1e5_m_per_s": 7.54, "resistivity_times_mean_free_path_1e-16_ohm_m2": 34.8, "lowest_plasma_frequency_eV": 2.42, "highest_plasma_frequency_eV": 3.74, "resistivity_times_mean_free_path_along_best_axis_1e-16_ohm_m2": 29.0, "resistivity_times_mean_free_path_along_worst_axis_1e-16_ohm_m2": 58.6}, "structure": {"cell": {"a": 4.89, "c": 11.639}, "sites": [["Ba", "2a", 0, 0, 0], ["Zn", "2a", 0, 0, 0.3719], ["In", "4b", 0, 0.5, 0.2579], ["Sn", "2a", 0, 0, 0.6034]], "relaxed_in": "r²SCAN", "starting_structure": "a guess, made by putting other elements into another crystal's structure, and relaxing or resizing it with learned potentials"}, "ground_state": {"method": "r²SCAN", "program": "dft", "energy_above_hull_meV_per_atom": 7, "magnetic_order": "none"}, "notes_on_the_results": {"notes": ["The plasma frequency is 3.74 eV in the ab plane and 2.42 along c, with a root mean square of 3.36. On their own k-mesh, these sums have 0.21 states per eV and atom at the Fermi level.", "The resistivity times λ is 29.0 × 10⁻¹⁶ Ω m² in the ab plane and 58.6 along c, with a harmonic mean of 34.8."]}, "run_times": {"this_property": ["r²SCAN single point with band energies, 2 runs (5 atoms, 400 k-points): 27 s (bands at 60 k-points) and 43 s (bands at 153 k-points) on 4 vCPUs (AMD EPYC).", "r²SCAN single point with band energies, 7 runs (5 atoms, 400 k-points): from 17 s (bands at 320 k-points) to 53 s (bands at 2,326 k-points) on 16 vCPUs (AMD EPYC), summing to 3.2 min.", "BoltzTraP2, band interpolation and Boltzmann transport, 5 runs (5 atoms, 4 bands): from 9 s (60 irreducible k-points) to 47 s (2,326 irreducible k-points) on 4 vCPUs (AMD EPYC), summing to 91 s.", "Together these used 62 vCPU-minutes."]}}